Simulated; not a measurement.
{"material": "amorphous Si₉₀Y₁₀ oxide", "family": "silicate, aluminate and oxynitride glasses", "design": {"Al": 0, "Mg": 0, "Sr": 0, "La": 0, "Y": 10, "Sc": 0, "Ta": 0, "Ti": 0, "nitrogen": 0}, "nominal_atomic_percent": {"Si": 30.51, "Y": 3.39, "O": 66.1}, "method": "One small cell of this glass, which a learned potential quenched from the melt. r²SCAN in the DFT code relaxed the atoms without spin, in a cell whose volume the potential had set, and HSE06 was run on the result. A gap lies between a cell's highest filled and lowest empty levels at Γ, so tail and defect states count. The formation energy is from the elements' crystals and O₂ and N₂ molecules, with no correction. The quench is many orders of magnitude faster than any real melt's, and the glass has no hydrogen or pores, so a deposited film may be denser or lighter. This composition may crystallise or unmix when it is really melted.", "check_against_measurements": "None of these values has been checked against measurements.", "atoms_in_the_cell": {"O": 54, "Si": 24, "Y": 4}, "shows_crystalline_order": false, "formation_energy_ev_per_atom": -2.997, "r2scan_gap_ev": 4.776, "hse06_gap_ev": 5.826, "relaxation": {"converged": true, "steps": 7, "energy_change_ev": -0.126, "largest_force_left_ev_per_angstrom": 0.045}, "structure_from_the_learned_potential": {"cubic_cell_side_angstrom": 10.73, "positions_angstrom": {"O": [[9.717, 4.937, 7.378], [10.061, 2.862, 9.25], [5.884, 9.552, 8.682], [0.607, 9.193, 5.897], [6.359, 4.894, 3.841], [9.014, 6.878, 0.994], [10.417, 2.47, 2.273], [6.776, 5.764, 0.545], [7.875, 3.172, 8.021], [3.562, 2.801, 9.582], [1.311, 9.723, 9.075], [6.914, 8.324, 5.309], [5.068, 4.096, 1.706], [2.506, 7.342, 1.025], [0.482, 1.075, 5.746], [1.45, 1.54, 9.48], [2.038, 5.243, 5.821], [4.265, 5.809, 10.623], [6.82, 2.861, 5.676], [8.553, 4.863, 5.1], [3.687, 10.454, 9.587], [10.118, 0.601, 0.003], [0.38, 10.488, 3.549], [5.375, 2.308, 7.774], [7.261, 0.671, 7.321], [2.62, 2.706, 5.6], [2.11, 1.448, 2.447], [8.815, 5.117, 9.74], [8.142, 1.517, 1.376], [9.269, 7.237, 5.86], [1.645, 7.3, 3.541], [0.199, 8.434, 1.631], [4.384, 4.783, 7.853], [8.092, 2.865, 3.51], [2.737, 0.245, 4.682], [3.873, 4.576, 4.067], [7.295, 6.021, 7.201], [4.776, 8.383, 0.2], [8.166, 8.928, 8.051], [1.503, 3.849, 3.478], [9.996, 0.4, 8.1], [4.71, 6.573, 2.375], [1.701, 3.328, 0.784], [1.545, 4.391, 9.114], [7.648, 0.167, 9.952], [8.911, 7.984, 3.391], [2.501, 9.549, 2.387], [5.85, 3.772, 9.868], [8.726, 4.222, 1.409], [0.979, 7.2, 7.579], [8.588, 9.546, 1.285], [9.058, 9.938, 5.158], [2.634, 0.673, 7.318], [4.096, 7.887, 8.387]], "Si": [[8.65, 5.747, 6.431], [4.753, 3.475, 8.678], [7.376, 10.276, 8.49], [2.329, 0.168, 8.829], [10.632, 10.404, 5.101], [1.683, 8.132, 2.19], [8.37, 5.497, 0.498], [10.462, 1.295, 9.307], [9.355, 8.216, 1.831], [7.401, 3.863, 4.546], [1.249, 2.811, 2.252], [8.618, 0.241, 0.515], [5.509, 4.798, 0.303], [2.493, 4.109, 4.771], [2.044, 3.15, 9.945], [8.857, 2.776, 2.115], [4.511, 9.052, 9.454], [8.438, 8.428, 4.886], [1.968, 0.062, 3.244], [4.085, 7.079, 0.927], [9.115, 4.015, 8.603], [4.976, 5.065, 3.025], [2.128, 1.198, 5.872], [6.865, 2.244, 7.172]], "Y": [[6.161, 7.749, 7.223], [10.443, 8.931, 7.953], [0.824, 6.998, 5.437], [2.615, 5.975, 8.171]]}}, "structure_relaxed_by_dft": {"cubic_cell_side_angstrom": 10.73, "positions_angstrom": {"O": [[9.685, 5.0, 7.394], [10.042, 2.871, 9.236], [5.929, 9.597, 8.728], [0.606, 9.172, 5.923], [6.366, 4.881, 3.81], [9.004, 6.888, 0.983], [10.402, 2.465, 2.324], [6.763, 5.764, 0.57], [7.863, 3.215, 7.985], [3.578, 2.764, 9.657], [1.346, 9.697, 9.087], [6.914, 8.334, 5.24], [5.056, 4.088, 1.682], [2.512, 7.338, 1.017], [0.484, 1.063, 5.697], [1.443, 1.551, 9.453], [2.065, 5.232, 5.813], [4.269, 5.832, 10.609], [6.733, 2.871, 5.68], [8.511, 4.834, 5.137], [3.706, 10.477, 9.565], [10.145, 0.656, 0.029], [0.396, 10.412, 3.548], [5.382, 2.247, 7.825], [7.295, 0.691, 7.302], [2.634, 2.68, 5.585], [2.094, 1.444, 2.49], [8.785, 5.109, 9.754], [8.134, 1.528, 1.39], [9.245, 7.228, 5.836], [1.59, 7.353, 3.526], [0.21, 8.438, 1.545], [4.296, 4.681, 7.845], [8.083, 2.831, 3.55], [2.729, 0.193, 4.685], [3.889, 4.552, 4.062], [7.249, 6.061, 7.207], [4.773, 8.404, 0.206], [8.165, 8.963, 8.003], [1.507, 3.851, 3.492], [9.992, 0.379, 8.129], [4.696, 6.56, 2.371], [1.674, 3.307, 0.808], [1.572, 4.395, 9.162], [7.722, 0.218, 9.932], [8.949, 7.997, 3.365], [2.516, 9.553, 2.345], [5.854, 3.812, 9.841], [8.707, 4.226, 1.451], [0.992, 7.16, 7.568], [8.61, 9.563, 1.259], [9.064, 9.927, 5.143], [2.611, 0.657, 7.305], [4.141, 7.917, 8.384]], "Si": [[8.599, 5.771, 6.442], [4.734, 3.428, 8.702], [7.418, 10.317, 8.487], [2.331, 0.157, 8.821], [10.641, 10.369, 5.099], [1.68, 8.146, 2.165], [8.351, 5.492, 0.522], [10.457, 1.305, 9.303], [9.371, 8.234, 1.809], [7.369, 3.846, 4.556], [1.242, 2.799, 2.283], [8.649, 0.273, 0.521], [5.494, 4.805, 0.291], [2.513, 4.09, 4.776], [2.047, 3.139, 9.975], [8.841, 2.775, 2.147], [4.541, 9.083, 9.453], [8.442, 8.433, 4.852], [1.972, 0.034, 3.245], [4.097, 7.095, 0.926], [9.11, 4.035, 8.597], [4.973, 5.046, 3.005], [2.124, 1.176, 5.85], [6.853, 2.251, 7.173]], "Y": [[6.22, 7.856, 7.203], [10.485, 8.888, 7.965], [0.806, 6.955, 5.433], [2.642, 5.987, 8.233]]}}, "run_times": ["a learned potential's quench at 7 K/ps in LAMMPS, 4 melts to a run, 4 runs (399 to 401 atoms): 4,237 to 4,422 s each on 4 vCPUs (AMD EPYC).", "a learned potential's quench of 6 small cells in LAMMPS (80 atoms): 270 s on 4 vCPUs (AMD EPYC).", "r²SCAN relaxation, 6 runs (80 to 82 atoms): 22 to 120 s each on 16 vCPUs (AMD EPYC, Intel Xeon).", "r²SCAN single point, 6 runs (80 to 82 atoms): 7 to 17 s each on 16 vCPUs (AMD EPYC, Intel Xeon).", "HSE06 single point, 6 runs (80 to 82 atoms): 13 to 23 s each on 16 vCPUs (AMD EPYC)."]}